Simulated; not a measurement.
{"material": "perovskite SrTiO₃ with 1 Ca for Sr in 8 formula units, stress-free", "wanted": "its energy against competing phases", "series": ["perovskite SrTiO₃ with 1 M for Sr in 8 formula units, stress-free: M changes", "perovskite SrTiO₃ with n times 1 Ca for Sr, with its cations in a quasi-random order, stress-free: the share changes", "perovskite ATiO₃ with 1 Ca for A in 8 formula units, stress-free: A changes"], "method": "Plane-wave PAW DFT in VASP 6.6.1 (a patched build, r10), at 0 K and without spin, in a neutral periodic cell, Sr₇CaTi₈O₂₄. It has a cutoff of 600 eV, mostly the GW potentials, a correction for Pulay stress, and 8 k-points, moved a quarter of a step off Γ. The learned potential PET-MAD searched for distortions from 34 shaken starts, and PBEsol relaxed its lowest 3 minima and went on from the lowest. Each functional relaxed the atoms and the lattice itself, and went on downhill wherever a vibration at Γ was unstable, alone or with a strain, whose stiffness was taken from the learned potential. So only distortions with this cell's period were tried. Each other phase has its own search and relaxations, in a cell and on a k-mesh of its own. HSE06's energies are for the r²SCAN+rVV10 structures, as PBEsol's on a fine k-mesh plus the hybrid's change from it on a coarse one.", "definitions": "A formula unit is that of the undoped host, SrTiO₃, with its share of any added or missing atoms. Energies have no zero-point or thermal part, and no surfaces. A cell's framework is the bonds of the cations on Ti's sites, up to 1.3 times each one's mean length. The cell counts as its phase while it keeps most of the ideal framework's bonds, gains few others, and keeps roughly its shape, so it may be tilted, distorted, or rebuilt around a dopant. Coordinations are Hoppe's effective ones. Other compounds of these elements, which weren't tried, may lie lower.", "known_errors": ["These energies have no check against measurements for such oxides.", "In four cases, finer k-meshes moved these energies by up to 1.5 meV per formula unit (6% of that difference), and HSE06's by up to 4 meV (1% of that one).", "A doped cell is one arrangement, and not an average over them. So the arrangement, and the cell's shape, can decide the sign of a change, and of a trend with the share.", "The learned potential slightly favours polar forms. Of the first 135 cells that were searched again from another seed, two ended lower, by 1 and 4 meV per formula unit. "], "a_formula_unit_could_split_into": {"perovskite SrTiO₃": 0.875, "perovskite CaTiO₃": 0.125}, "its energy over the compounds into which it could split, in meV per formula unit": {"r²SCAN+rVV10": 33.5, "PBEsol": 28.8, "LDA": 32.2, "HSE06": 32.3, "methods_agree_on_the_sign": "yes"}, "each_phase_in_r²SCAN+rVV10": {"perovskite": {"space_group": "P1", "a_b_c_A": [3.883, 3.898, 3.882], "volume_per_formula_unit_A3": 58.76, "mean_bond_A_and_coordination": {"Sr": [2.718, 11.1], "Ca": [2.66, 10.4], "Ti": [1.95, 5.9]}, "framework's_bonds": {"ideal": 48, "lost": 0, "new": 0}, "largest_shift_from_an_ideal_site_A": 0.27, "HSE06_gap_eV": 3.55}, "perovskite SrTiO₃": {"space_group": "Cc", "a_b_c_A": [3.899, 3.899, 3.894], "volume_per_formula_unit_A3": 59.2, "mean_bond_A_and_coordination": {"Sr": [2.743, 11.7], "Ti": [1.949, 5.9]}, "framework's_bonds": {"ideal": 24, "lost": 0, "new": 0}, "largest_shift_from_an_ideal_site_A": 0.13, "HSE06_gap_eV": 3.49}, "perovskite CaTiO₃": {"space_group": "Pnma", "a_b_c_A": [3.813, 3.813, 3.802], "volume_per_formula_unit_A3": 55.25, "mean_bond_A_and_coordination": {"Ca": [2.462, 7.7], "Ti": [1.953, 6.0]}, "framework's_bonds": {"ideal": 24, "lost": 0, "new": 0}, "largest_shift_from_an_ideal_site_A": 0.44, "HSE06_gap_eV": 3.97}}, "run_times": ["a search with the learned potential PET-MAD, 3 runs (20 to 40 atoms): 93 to 385 s each on 16 vCPUs (AMD EPYC).", "PBEsol relaxation in VASP, 4 runs (40 atoms): 293 to 661 s each on 32 vCPUs (AMD EPYC, Intel Xeon).", "PBEsol forces on displaced atoms in VASP, 13 runs (40 atoms): 1,082 to 2,482 s each on 32 vCPUs (AMD EPYC, Intel Xeon).", "r²SCAN+rVV10 relaxation in VASP (40 atoms): 1,295 s on 32 vCPUs (Intel Xeon).", "PBEsol permittivity and Born charges by perturbation theory in VASP, 2 runs (40 atoms): 1,535 to 2,388 s each on 32 vCPUs (AMD EPYC, Intel Xeon).", "r²SCAN+rVV10 forces on displaced atoms in VASP, 7 runs (40 atoms): 877 to 1,274 s each on 32 vCPUs (AMD EPYC, Intel Xeon).", "r²SCAN+rVV10 relaxation under constant forces in VASP, 7 runs (40 atoms): 611 to 1,845 s each on 32 vCPUs (AMD EPYC, Intel Xeon).", "r²SCAN+rVV10 levels on a fine mesh in VASP (40 atoms): 830 s on 32 vCPUs (AMD EPYC).", "PBEsol relaxation under constant forces in VASP, 3 runs (40 atoms): 375 to 1,218 s each on 32 vCPUs (AMD EPYC).", "PBEsol levels on a fine mesh in VASP, 2 runs (40 atoms): 317 to 538 s each on 32 vCPUs (AMD EPYC, Intel Xeon).", "LDA relaxation in VASP (40 atoms): 951 s on 32 vCPUs (AMD EPYC).", "LDA forces on displaced atoms in VASP, 2 runs (40 atoms): 346 to 966 s each on 32 vCPUs (AMD EPYC, Intel Xeon).", "LDA permittivity and Born charges by perturbation theory in VASP (40 atoms): 1,680 s on 32 vCPUs (AMD EPYC).", "LDA relaxation under constant forces in VASP (40 atoms): 646 s on 32 vCPUs (AMD EPYC).", "LDA levels on a fine mesh in VASP (40 atoms): 850 s on 32 vCPUs (AMD EPYC).", "HSE06 single point in VASP, 3 runs (20 to 40 atoms): 371 to 1,078 s each on 32 vCPUs (AMD EPYC, Intel Xeon).", "dielectric-dependent hybrid single point in VASP (40 atoms): 986 s on 32 vCPUs (AMD EPYC).", "PBEsol relaxation in VASP, 4 runs (20 atoms): 103 to 316 s each on 16 vCPUs (AMD EPYC, Intel Xeon).", "PBEsol forces on displaced atoms in VASP, 4 runs (20 atoms): 582 to 1,289 s each on 16 vCPUs (AMD EPYC).", "r²SCAN+rVV10 relaxation in VASP, 3 runs (20 atoms): 293 to 1,237 s each on 16 vCPUs (AMD EPYC).", "PBEsol permittivity and Born charges by perturbation theory in VASP, 2 runs (20 atoms): 872 to 1,308 s each on 16 vCPUs (AMD EPYC).", "r²SCAN+rVV10 forces on displaced atoms in VASP, 6 runs (20 atoms): 498 to 1,066 s each on 16 vCPUs (AMD EPYC, Intel Xeon).", "LDA relaxation in VASP, 2 runs (20 atoms): 141 to 856 s each on 16 vCPUs (AMD EPYC).", "LDA forces on displaced atoms in VASP, 4 runs (20 atoms): 135 to 623 s each on 16 vCPUs (AMD EPYC).", "PBEsol levels on a fine mesh in VASP, 2 runs (20 atoms): 107 to 176 s each on 16 vCPUs (AMD EPYC, Intel Xeon)."]}